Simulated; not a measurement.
{"property": "energy of slip along a plane", "host": "InP", "host_structure": "wurtzite", "slip": "slip by [0 0 0 1] on (1 0 -1 0)", "series": ["The slip by [0 0 0 1] on (1 0 -1 0) in wurtzite crystals", "Slip in wurtzite InP"], "definition": "It's the generalised stacking-fault energy: the excess over the perfect crystal, for each unit of area, as the crystal above a plane slips on that below. Its highest value is the unstable fault energy, and isn't a dislocation's Peierls barrier. On the straight path the atoms and the cell relax only along the normal. Its second half mirrors its first. No atom relaxes along the vector, and the plane keeps its smallest cell, so a lower route may exist. Where the plane has unlike gaps between its layers of atoms, the curve is for one of them, which the structure shows.", "method": "r²SCAN, with plane waves and PAW, in a leaning periodic cell of 24 atoms with no vacuum, and one slip plane in its 22 Å. The learned potential PET-MAD mapped 187 shifts, up to 2.4 Å to either side of the straight path. It found no route over 4% lower, and r²SCAN's top fell by under 2% when it was shaken and freed sideways. The plane waves faded out smoothly about a cutoff of 360 eV, with Gaussian smearing of 0.05 eV, and energies are taken to zero width. It was relaxed on 7×4×1 k-points, and its energy is on 11×7×1. The DFT code's search for lower electronic states ran on each final structure, and included magnetic ones. HSE06, PBEsol and LDA repeated the highest points as single points on r²SCAN's structures, at 300, 300 and 300 eV. The structures were scaled by 0.995 for PBEsol and 0.986 for LDA, which brings the pure host to that functional's own volume. HSE06 took the coarser mesh, and its energies add r²SCAN's change from that to the finer one. There is no spin–orbit coupling, and no vibration or temperature. Neighbours are listed out to 3.12 Å, or to 1.22 times the nearest one's distance if that is more.", "known_errors": "The energy of slip hasn't been checked against measurements. Cells half as long again moved six curves' tops by 0.3% on average. A search on a wider grid, with about four times the points, found no lower unbroken path for any of 20 curves drawn at random.", "doubts": ["Some of these results are doubtful; see the notes after them."], "geometry_r2SCAN": {"vector_in_the_printed_cells_ang": [0.0, -6.846, 0.0], "its_length_ang": 6.846, "gap_between_the_atomic_planes_ang": 2.407}, "straight_path": {"highest_energy_mJ_per_m2": {"r2SCAN": 1498, "HSE06": 1577, "PBEsol": 1355, "LDA": 1390}, "agreement": "The methods agree on the sign. They span 222, or 15% of their mean size.", "its_share_of_the_vector": 0.28, "steepest_slope_at_a_calculated_point_r2SCAN_GPa": 10.92, "curve_r2SCAN": {"share_of_the_vector": [0.062, 0.125, 0.188, 0.25, 0.28, 0.312, 0.375, 0.438, 0.5], "energy_mJ_per_m2": [117, 458, 928, 1346, 1498, 1304, 981, 786, 722], "restoring_stress_GPa": [5.46, 10.16, 10.92, 8.51, 5.47, -8.95, -6.08, -3.04, 0.0], "expansion_along_the_normal_ang": [-0.01, -0.02, 0.07, 0.22, 0.19, -0.02, 0.06, 0.11, 0.13], "gap_on_the_mesh_eV": [1.68, 1.34, 0.66, 0.21, 0.0, 0.05, 0.34, 0.59, 0.71], "largest_moment_muB": [0.0, 0.0, 0.0, 0.0, 0.11, 0.0, 0.0, 0.0, 0.0], "shortest_distance_across_the_plane_ang": ["In–P 2.52", "In–P 2.52", "In–P 2.60", "In–P 2.73", "In–P 2.84", "P–P 2.37", "P–P 2.28", "P–P 2.24", "P–P 2.22"]}, "at_the_highest_point_r2SCAN": {"on_the_coarser_mesh_mJ_per_m2": 1498, "nearest_inequivalent_atoms": [{"element": "P", "height_ang": -2.47, "neighbours_ang": "2 In at 2.525, 1 In at 2.565, 1 In at 2.583", "bader_charge_e": -0.93, "moment_muB": 0.01}, {"element": "P", "height_ang": -1.4, "neighbours_ang": "2 In at 2.529, 1 In at 2.565, 1 P at 3.096", "bader_charge_e": -0.86, "moment_muB": -0.11}, {"element": "In", "height_ang": -1.33, "neighbours_ang": "2 P at 2.525, 1 P at 2.565, 1 P at 2.838", "bader_charge_e": 0.87, "moment_muB": 0.01}, {"element": "P", "height_ang": 1.3, "neighbours_ang": "2 In at 2.532, 1 In at 2.566, 1 In at 2.838, 1 P at 3.096", "bader_charge_e": -0.89, "moment_muB": -0.04}, {"element": "In", "height_ang": 1.4, "neighbours_ang": "2 P at 2.501, 1 P at 2.566", "bader_charge_e": 0.78, "moment_muB": 0.04}, {"element": "In", "height_ang": 2.45, "neighbours_ang": "2 P at 2.532, 1 P at 2.564, 1 P at 2.574", "bader_charge_e": 0.99, "moment_muB": 0.0}], "cell_ang": [[4.169, 0.0, 0.0], [0.0, 6.845, 0.0], [0.0, -1.917, 21.853]], "atoms_ang": ["In 0.000 -0.009 1.097", "P 0.000 4.273 1.120", "In 2.084 3.414 2.331", "P 2.084 0.851 2.282", "In 2.084 -0.009 4.695", "P 2.084 4.273 4.746", "In 0.000 3.414 5.947", "P 0.000 0.851 5.870", "In 0.000 -0.009 8.301", "P 0.000 4.273 8.383", "In 2.084 3.414 9.519", "P 2.084 0.851 9.448", "In 2.084 4.920 12.251", "P 2.084 2.357 12.152", "In 0.000 1.497 13.304", "P 0.000 -1.066 13.334", "In 0.000 4.920 15.758", "P 0.000 2.357 15.731", "In 2.084 1.497 16.940", "P 2.084 -1.066 16.936", "In 2.084 4.920 19.350", "P 2.084 2.357 19.352", "In 0.000 1.497 20.564", "P 0.000 -1.066 20.537"]}}, "perfect_crystal_r2SCAN": {"space_group": "P6_3mc (186)", "unstrained_cell_to_which_the_indices_refer": {"a_ang": 4.169, "b_ang": 4.169, "c_ang": 6.846, "alpha": 90.0, "beta": 90.0, "gamma": 120.0}, "bulk_modulus_at_fixed_shape_and_sites_GPa": 68, "unstrained_gap_eV": 1.1, "atoms": [{"element": "In", "neighbours_ang": "3 P at 2.556, 1 P at 2.564", "bader_charge_e": 0.98}, {"element": "P", "neighbours_ang": "3 In at 2.556, 1 In at 2.564", "bader_charge_e": -0.98}]}, "notes_on_the_results": {"doubts": ["In HSE06 the DFT code warned of excitonic_instability. That is a numerical caution on a cell with little or no gap, and not a finding.", "The straight path has a cusp or a jump between two of its points, so its true top may lie between them."]}, "run_times": ["r²SCAN relaxation of the perfect crystal, in the DFT code (4 atoms): 10 s on 8 vCPUs (AMD EPYC).", "a search of paths of slip on the learned potential PET-MAD (16 atoms): 24 s on 16 vCPUs (AMD EPYC).", "r²SCAN single points of the perfect crystal, in the DFT code (24 atoms): 43 s on 8 vCPUs (AMD EPYC).", "r²SCAN relaxations and single points along a slip, in the DFT code, 3 runs (24 atoms): 379 to 474 s each on 16 vCPUs (AMD EPYC, Intel Xeon).", "HSE06 single points on r²SCAN's structures, in the DFT code (24 atoms): 213 s on 16 vCPUs (AMD EPYC).", "PBEsol search for the perfect crystal's volume, in the DFT code (4 atoms): 5 s on 8 vCPUs (AMD EPYC).", "PBEsol single points on r²SCAN's structures, in the DFT code (24 atoms): 72 s on 16 vCPUs (Intel Xeon).", "LDA search for the perfect crystal's volume, in the DFT code (4 atoms): 5 s on 8 vCPUs (AMD EPYC).", "LDA single points on r²SCAN's structures, in the DFT code (24 atoms): 26 s on 16 vCPUs (AMD EPYC)."]}